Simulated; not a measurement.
{"material": "Cmcm ScSi(010) on Fddd Sc₂Te₃(001)", "family": "metals on semiconductors and insulators", "design": {"substrate": "Sc2Te3", "film": "ScSi", "fit": 1}, "method": "One abrupt interface between two stoichiometric slabs in vacuum, at 0 K, with the film strained to the substrate. Indices are on the axes of each space group's standard setting. Each crystal was relaxed beforehand in r²SCAN+rVV10 in VASP. The learned potential PET-MAD ranked its faces and endings, and with D3 chose the arrangement, and but for magnetic metals and some other magnets set the film's thinning and inner displacements and each slab's far face, which DFT holds as they are. r²SCAN+rVV10 in our DFT code (PAW, 480 eV, dipole correction) relaxed up to 6 Å on each side of the interface, and the same atoms of each slab alone, for up to three pairs of endings. The values are those of the pair with the highest work of separation less the cost of its two cuts, which is the potential's less what the bare slabs gain in DFT. Band edges are those of the unstrained bulk crystals in HSE06, plus any spin–orbit shift from r²SCAN in VASP, lined up by the atoms' potentials in each slab's middle, and followed to the interface along any field there.", "check_against_measurements": {"summary": "The barriers were compared with published measurements on 249 pairs, whatever face was measured and with a pair's two barriers related by its measured gap, and were 0.45 eV off for electrons and 0.53 for holes (root mean square), with the largest misses on wide gaps. Their differences between two substrates under one metal beat predicting none, though for electrons only narrowly without the gaps of over 5 eV, but those between two metals on one substrate didn't: they were 0.44 eV off against 0.38, though 70% of those measured at 0.2 eV or more had the right sign. The works were compared with those of 62 pairs, mostly from liquid drops on ceramics or glass and then raised by 28% (the median by which the solid metals' calculated surface energies exceed their liquids' measured surface tensions), and were 0.76 J/m² too high on average, most of all on nitrides, SiC and diamond, and their differences were worse than predicting none (1.04 against 0.54 J/m²). The dipole is unchecked. Where two metals' barriers were calculated to differ by 0.65 eV or more, the measured difference was typically a third of that, so a ranking of metals is the calculation's, and may not hold in real contacts. The 25 electron barriers that were calculated at 0.6 eV or less, with 1.5 eV or more for holes, were 0.5 eV too low on average. About a fifth of the library was added after this comparison: most of its magnets, ordered alloys and semimetals, every crystal of over 24 atoms, and those with Pr, Nd or a noble gas. Eleven electron barriers with those metals, seven of them Cr's, were then 0.77 eV off, or 0.43 without Cr on BN, which was 2.2 eV too low. Three more were stopped unfinished.", "properties": {"electron barrier": {"bar": "missed, with an error in a change of substrate of 0.63 eV, against a bar of 0.40 and 1.31 for predicting no change", "least_change_taken_as_resolved": "0.65 eV"}, "hole barrier": {"bar": "missed, with an error in a change of substrate of 0.80 eV, against a bar of 0.40 and 1.71 for predicting no change", "least_change_taken_as_resolved": "0.8 eV"}}, "failed": {"a barrier's change between two metals on one substrate": "an error of 0.44 eV, against a bar of 0.40 and 0.38 for predicting no change", "work of separation": "an error in a change of 1.04 J/m², against a bar of 0.45 and 0.54 for predicting no change"}}, "known_limit": "Against measurements of liquid metals on crystals with a gap, this method's works of separation did worse than predicting no change. They are those of ideal, clean faces, and can be many times the measured ones, above all on diamond, SiC and nitrides.", "warnings": ["Nothing tests how far the two crystals would react in time, or whether this interface could be grown. Other faces, endings or oxygen contents can give very different values."], "caution": "Some of these results are doubtful; see the notes after them.", "substrate": {"formula": "Sc2Te3", "space_group": "Fddd", "lattice_lengths_A": [8.261, 11.688, 24.725], "face": "(001)", "cells_in_the_ending": 1, "outer_planes_before_relaxing": "ScTe₂, Sc₂Te₂ at 2.1 Å", "on_the_relaxed_bare_face": "each element's outermost atom lies at a depth of 0.0 Å for Te and 0.5 Å for Sc", "hse06_gap_eV": 0.33, "r2scan_rvv10_gap_without_spin_orbit_coupling_eV": 0.25, "spin_orbit_coupling_included": true, "bare_ionisation_energy_eV": 4.73, "bare_electron_affinity_eV": 4.4}, "film": {"formula": "ScSi", "space_group": "Cmcm", "lattice_lengths_A": [3.986, 9.885, 3.663], "face": "(010)", "cells_in_the_ending": 1, "outer_planes_before_relaxing": "Sc, Si at 0.6 Å, Si at 2.2 Å, Sc at 2.8 Å", "on_the_relaxed_bare_face": "each element's outermost atom lies at a depth of 0.0 Å for Sc and 0.4 Å for Si", "note": "The lattice lengths are the unstrained crystal's, and the bare levels the strained film's.", "bare_work_function_eV": 2.65}, "fit": "10 cells of ScSi(010) on 3 of Sc₂Te₃(001), with [001] along [110], in 144.8 Å² and 240 atoms; the film is strained by +1.5% and −2.3% in the plane and +0.1% along its normal", "values": {"electron_barrier_eV": 0.11, "hole_barrier_eV": 0.22, "work_of_separation_J_per_m2": 0.93, "shortest_distance_across_A": 2.78, "interface_dipole_eV": -1.86}, "standard_errors": {"electron_barrier_eV": 0.2, "hole_barrier_eV": 0.2, "interface_dipole_eV": 0.2}, "definitions": {"electron_barrier_eV": "The substrate's conduction edge less the Fermi level.", "hole_barrier_eV": "The Fermi level less the substrate's valence edge.", "work_of_separation_J_per_m2": "The energy to part the interface into two relaxed slabs, with the film still strained.", "shortest_distance_across_A": "The shortest distance between an atom of the substrate and one of the film.", "interface_dipole_eV": "How far joining raises the film's levels against the substrate's, from where a common vacuum level puts them.", "standard_errors": "Rough allowances for tied endings, a field in a slab, charge in r²SCAN's bands or a semimetal's gap on the k-mesh. They aren't statistical, and leave out the method's own error."}, "search": ["the learned potential PET-MAD, with D3's dispersion, relaxed 32 placings, and has a work of separation of 1.14 J/m² for this one", "Sc₂Te₃ ends, before relaxing and in one cell of its face, in ScTe₂, Sc₂Te₂ at 2.1 Å", "ScSi ends, before relaxing and in one cell of its face, in Sc, Si at 0.6 Å, Si at 2.2 Å, Sc at 2.8 Å"], "other_endings": [], "bonding": "shortest distance across 2.78 Å (Sc–Te, the film's atom first); contacts within 1.17 times their covalent radii and 0.7 Å of both atoms' shortest: Sc–Te 6.9 per nm² at 2.78–3.53 Å, Si–Sc 0.7 per nm² at 2.83 Å, Sc–Sc 1.4 per nm² at 3.18 Å", "structure": {"cell_A": [[7.156, 0.0, 0.0], [0.009, 20.238, 0.0], [0.0, 0.0, 51.2]], "symbols": "Te Te Sc Sc Te Te Sc Sc Te Te Te Te Sc Sc Te Te Sc Sc Te Te Te Te Sc Sc Te Te Sc Sc Te Te Te Te Sc Sc Te Te Sc Sc Te Te Te Te Sc Sc Te Te Sc Sc Te Te Te Te Sc Sc Te Te Sc Sc Te Te Te Te Sc Sc Te Te Sc Sc Te Te Te Te Sc Sc Te Te Sc Sc Te Te Te Te Sc Sc Te Te Sc Sc Te Te Te Te Sc Sc Te Te Sc Sc Te Te Te Te Sc Sc Te Te Sc Sc Te Te Te Te Sc Sc Te Te Sc Sc Te Te Sc Si Si Sc Sc Si Si Sc Sc Si Si Sc Sc Si Si Sc Sc Si Si Sc Sc Si Si Sc Sc Si Si Sc Sc Si Si Sc Sc Si Si Sc Sc Si Si Sc Sc Si Si Sc Sc Si Si Sc Sc Si Si Sc Sc Si Si Sc Sc Si Si Sc Sc Si Si Sc Sc Si Si Sc Sc Si Si Sc Sc Si Si Sc Sc Si Si Sc Sc Si Si Sc Sc Si Si Sc Sc Si Si Sc Sc Si Si Sc Sc Si Si Sc Sc Si Si Sc Sc Si Si Sc Sc Si Si Sc Sc Si Si Sc Sc Si Si Sc", "substrate_atoms": 120, "positions_from_the_learned_potential_A": [[7.02, 4.97, 6.8], [2.53, 1.78, 6.8], [4.77, 3.38, 7.35], [3.58, 0.0, 8.85], [6.02, 1.58, 9.05], [3.52, 5.17, 9.06], [1.19, 3.37, 8.85], [4.77, 3.38, 11.04], [2.4, 1.71, 10.97], [7.15, 5.04, 10.97], [3.58, 5.06, 13.05], [5.96, 1.69, 13.05], [1.19, 3.37, 13.08], [4.77, 3.37, 15.1], [7.14, 5.08, 15.11], [2.4, 1.66, 15.11], [2.39, 6.75, 15.12], [1.19, 3.37, 17.14], [5.96, 1.69, 17.16], [3.58, 5.06, 17.16], [2.39, 1.69, 19.23], [0.0, 5.06, 19.23], [0.0, -0.0, 19.26], [1.19, 3.37, 21.28], [3.6, 5.03, 21.29], [5.95, 1.71, 21.29], [5.97, 6.75, 21.3], [2.39, 6.75, 23.32], [7.16, 5.06, 23.34], [2.39, 1.69, 23.34], [6.01, 1.71, 25.34], [3.55, 5.04, 25.34], [5.92, 6.74, 25.34], [0.1, 0.04, 27.36], [2.4, 1.81, 27.33], [7.15, 4.93, 27.32], [4.78, 3.38, 27.32], [3.81, 0.31, 29.23], [3.35, 4.95, 29.42], [6.22, 1.8, 29.42], [2.25, 11.72, 6.8], [4.92, 8.52, 6.8], [0.01, 10.12, 7.35], [5.97, 6.75, 8.85], [1.26, 8.33, 9.05], [5.91, 11.91, 9.06], [3.58, 10.12, 8.85], [0.01, 10.12, 11.04], [4.79, 8.45, 10.97], [2.38, 11.79, 10.97], [5.97, 11.8, 13.05], [1.2, 8.43, 13.05], [3.58, 10.12, 13.08], [7.16, 10.12, 15.1], [2.37, 11.83, 15.11], [4.79, 8.41, 15.11], [4.78, 13.49, 15.12], [3.58, 10.12, 17.14], [1.2, 8.43, 17.16], [5.97, 11.81, 17.16], [4.77, 8.43, 19.23], [2.39, 11.8, 19.23], [2.39, 6.75, 19.26], [3.58, 10.12, 21.28], [5.99, 11.78, 21.29], [1.18, 8.46, 21.29], [1.2, 13.49, 21.3], [4.78, 13.49, 23.32], [2.39, 11.81, 23.34], [4.78, 8.43, 23.34], [1.16, 8.45, 25.38], [6.01, 11.76, 25.38], [1.2, 13.49, 25.43], [2.3, 6.71, 27.36], [4.69, 8.41, 27.49], [2.39, 11.75, 27.61], [7.16, 10.05, 27.46], [5.76, 6.44, 29.23], [5.88, 11.8, 29.35], [0.97, 8.14, 29.55], [4.64, 18.46, 6.8], [0.15, 15.27, 6.8], [2.39, 16.87, 7.35], [1.2, 13.5, 8.85], [3.64, 15.07, 9.05], [1.14, 18.66, 9.06], [5.97, 16.87, 8.85], [2.39, 16.87, 11.04], [0.02, 15.2, 10.97], [4.77, 18.53, 10.97], [1.2, 18.55, 13.05], [3.58, 15.18, 13.05], [5.97, 16.86, 13.08], [2.39, 16.86, 15.1], [4.76, 18.58, 15.11], [0.02, 15.15, 15.11], [0.01, 20.24, 15.12], [5.97, 16.86, 17.14], [3.59, 15.18, 17.16], [1.2, 18.55, 17.16], [7.16, 15.18, 19.23], [4.78, 18.55, 19.23], [4.78, 13.49, 19.26], [5.97, 16.86, 21.28], [1.22, 18.53, 21.29], [3.57, 15.2, 21.29], [3.59, 20.24, 21.3], [0.0, 0.0, 23.32], [4.78, 18.55, 23.34], [0.01, 15.18, 23.34], [3.55, 15.22, 25.38], [1.25, 18.53, 25.38], [3.63, 0.01, 25.34], [4.78, 13.49, 27.31], [0.02, 15.23, 27.6], [4.88, 18.58, 27.5], [2.4, 16.94, 27.46], [1.2, 13.5, 29.54], [1.45, 18.85, 29.56], [3.68, 15.19, 29.35], [4.78, 3.38, 44.4], [6.57, 1.35, 43.97], [4.78, 1.35, 42.36], [6.58, 19.56, 41.77], [4.79, 1.35, 39.61], [6.58, 3.37, 39.04], [4.79, 3.37, 37.43], [6.58, 1.35, 36.86], [4.79, 3.37, 34.64], [6.54, 1.34, 34.05], [4.69, 1.31, 32.43], [6.57, 19.56, 31.8], [4.79, 19.57, 44.4], [6.58, 17.54, 43.97], [4.79, 17.54, 42.36], [6.58, 15.52, 41.77], [4.8, 17.54, 39.61], [6.59, 19.56, 39.04], [4.8, 19.56, 37.43], [6.59, 17.54, 36.86], [4.78, 19.57, 34.68], [6.53, 17.52, 34.15], [4.78, 17.55, 32.54], [6.53, 15.53, 31.95], [4.79, 15.52, 44.4], [6.58, 13.5, 43.97], [4.79, 13.49, 42.36], [6.58, 11.47, 41.77], [4.79, 13.49, 39.61], [6.58, 15.52, 39.04], [4.8, 15.52, 37.43], [6.58, 13.49, 36.86], [4.78, 15.49, 34.7], [6.61, 13.5, 34.08], [4.79, 13.49, 32.56], [6.61, 11.46, 32.0], [4.79, 11.47, 44.4], [6.58, 9.45, 43.97], [4.79, 9.45, 42.36], [6.58, 7.42, 41.77], [4.79, 9.44, 39.61], [6.58, 11.47, 39.04], [4.79, 11.47, 37.43], [6.58, 9.44, 36.86], [4.8, 11.5, 34.7], [6.59, 9.46, 34.15], [4.8, 9.43, 32.55], [6.66, 7.5, 32.06], [4.79, 7.43, 44.4], [6.58, 5.4, 43.97], [4.78, 5.4, 42.36], [6.57, 3.37, 41.77], [4.79, 5.4, 39.61], [6.58, 7.42, 39.04], [4.79, 7.42, 37.43], [6.58, 5.4, 36.86], [4.8, 7.42, 34.68], [6.58, 5.41, 34.11], [4.88, 5.45, 32.43], [6.59, 3.33, 31.92], [1.21, 3.38, 44.4], [3.0, 1.35, 43.97], [1.2, 1.35, 42.36], [3.0, 19.56, 41.77], [1.21, 1.35, 39.61], [3.0, 3.37, 39.04], [1.21, 3.37, 37.43], [3.0, 1.35, 36.86], [1.21, 3.37, 34.67], [2.99, 1.34, 34.11], [1.22, 1.34, 32.53], [2.92, 19.49, 32.07], [1.21, 19.57, 44.4], [3.0, 17.54, 43.97], [1.21, 17.54, 42.36], [3.0, 15.52, 41.77], [1.22, 17.54, 39.61], [3.01, 19.56, 39.04], [1.22, 19.56, 37.43], [3.01, 17.54, 36.86], [1.17, 19.56, 34.68], [2.99, 17.53, 34.15], [1.15, 17.5, 32.62], [2.97, 15.53, 32.0], [1.21, 15.52, 44.4], [3.0, 13.5, 43.97], [1.21, 13.49, 42.36], [3.0, 11.47, 41.77], [1.22, 13.49, 39.61], [3.01, 15.52, 39.04], [1.22, 15.52, 37.43], [3.01, 13.49, 36.86], [1.2, 15.51, 34.71], [2.97, 13.49, 34.08], [1.21, 13.5, 32.38], [3.05, 11.46, 31.94], [1.21, 11.47, 44.4], [3.0, 9.45, 43.97], [1.21, 9.45, 42.36], [3.0, 7.42, 41.77], [1.21, 9.44, 39.61], [3.0, 11.47, 39.04], [1.22, 11.47, 37.43], [3.0, 9.44, 36.86], [1.23, 11.48, 34.71], [3.04, 9.46, 34.15], [1.27, 9.49, 32.61], [3.0, 7.43, 31.8], [1.21, 7.43, 44.4], [3.0, 5.4, 43.97], [1.21, 5.4, 42.36], [3.0, 3.37, 41.77], [1.21, 5.4, 39.61], [3.0, 7.42, 39.04], [1.21, 7.42, 37.43], [3.0, 5.4, 36.86], [1.25, 7.43, 34.68], [3.03, 5.41, 34.05], [1.2, 5.41, 32.52], [2.98, 3.42, 31.92]], "relaxed_positions_A": [[7.02, 4.97, 6.8], [2.53, 1.78, 6.8], [4.77, 3.38, 7.35], [3.58, 0.0, 8.85], [6.02, 1.58, 9.05], [3.52, 5.17, 9.06], [1.19, 3.37, 8.85], [4.77, 3.38, 11.04], [2.4, 1.71, 10.97], [7.15, 5.04, 10.97], [3.58, 5.06, 13.05], [5.96, 1.69, 13.05], [1.19, 3.37, 13.08], [4.77, 3.37, 15.1], [7.14, 5.08, 15.11], [2.4, 1.66, 15.11], [2.39, 6.75, 15.12], [1.19, 3.37, 17.14], [5.96, 1.69, 17.16], [3.58, 5.06, 17.16], [2.39, 1.69, 19.23], [0.0, 5.06, 19.23], [0.0, 0.0, 19.26], [1.19, 3.37, 21.28], [3.6, 5.03, 21.29], [5.95, 1.71, 21.29], [5.97, 6.75, 21.3], [2.39, 6.75, 23.32], [7.16, 5.06, 23.34], [2.39, 1.69, 23.34], [6.0, 1.71, 25.33], [3.55, 5.04, 25.33], [5.92, 6.74, 25.36], [0.09, 0.06, 27.37], [2.41, 1.82, 27.31], [7.15, 4.93, 27.31], [4.78, 3.38, 27.29], [3.82, 0.33, 29.24], [3.33, 4.9, 29.4], [6.23, 1.85, 29.4], [2.25, 11.72, 6.8], [4.92, 8.52, 6.8], [0.01, 10.12, 7.35], [5.97, 6.75, 8.85], [1.26, 8.33, 9.05], [5.91, 11.91, 9.06], [3.58, 10.12, 8.85], [0.01, 10.12, 11.04], [4.79, 8.45, 10.97], [2.38, 11.79, 10.97], [5.97, 11.8, 13.05], [1.2, 8.43, 13.05], [3.58, 10.12, 13.08], [7.16, 10.12, 15.1], [2.37, 11.83, 15.11], [4.79, 8.41, 15.11], [4.78, 13.49, 15.12], [3.58, 10.12, 17.14], [1.2, 8.43, 17.16], [5.97, 11.81, 17.16], [4.77, 8.43, 19.23], [2.39, 11.8, 19.23], [2.39, 6.75, 19.26], [3.58, 10.12, 21.28], [5.99, 11.78, 21.29], [1.18, 8.46, 21.29], [1.2, 13.49, 21.3], [4.78, 13.49, 23.32], [2.39, 11.81, 23.34], [4.78, 8.43, 23.34], [1.15, 8.44, 25.38], [6.0, 11.78, 25.4], [1.2, 13.49, 25.45], [2.3, 6.69, 27.37], [4.68, 8.4, 27.5], [2.39, 11.73, 27.59], [7.14, 10.05, 27.45], [5.74, 6.43, 29.24], [5.91, 11.79, 29.38], [0.93, 8.11, 29.52], [4.64, 18.46, 6.8], [0.15, 15.27, 6.8], [2.39, 16.87, 7.35], [1.2, 13.5, 8.85], [3.64, 15.07, 9.05], [1.14, 18.66, 9.06], [5.97, 16.87, 8.85], [2.39, 16.87, 11.04], [0.02, 15.2, 10.97], [4.77, 18.53, 10.97], [1.2, 18.55, 13.05], [3.58, 15.18, 13.05], [5.97, 16.86, 13.08], [2.39, 16.86, 15.1], [4.76, 18.58, 15.11], [0.02, 15.15, 15.11], [0.01, 20.24, 15.12], [5.97, 16.86, 17.14], [3.59, 15.18, 17.16], [1.2, 18.55, 17.16], [7.16, 15.18, 19.23], [4.78, 18.55, 19.23], [4.78, 13.49, 19.26], [5.97, 16.86, 21.28], [1.22, 18.53, 21.29], [3.57, 15.2, 21.29], [3.59, 20.24, 21.3], [0.0, 0.0, 23.32], [4.78, 18.55, 23.34], [0.01, 15.18, 23.34], [3.56, 15.2, 25.4], [1.25, 18.55, 25.38], [3.63, 0.01, 25.36], [4.78, 13.49, 27.37], [0.02, 15.26, 27.59], [4.89, 18.59, 27.5], [2.42, 16.94, 27.45], [1.2, 13.49, 29.53], [1.48, 18.88, 29.53], [3.65, 15.19, 29.38], [4.78, 3.38, 44.46], [6.57, 1.35, 44.03], [4.78, 1.35, 42.42], [6.58, 19.57, 41.83], [4.78, 1.35, 39.67], [6.57, 3.37, 39.1], [4.78, 3.37, 37.49], [6.57, 1.35, 36.92], [4.78, 3.37, 34.7], [6.54, 1.35, 34.09], [4.68, 1.29, 32.46], [6.59, 19.58, 31.86], [4.79, 19.57, 44.46], [6.58, 17.54, 44.03], [4.78, 17.54, 42.42], [6.57, 15.52, 41.83], [4.79, 17.54, 39.67], [6.58, 19.56, 39.1], [4.79, 19.56, 37.49], [6.58, 17.54, 36.92], [4.79, 19.57, 34.72], [6.53, 17.53, 34.19], [4.79, 17.56, 32.54], [6.51, 15.5, 31.98], [4.78, 15.52, 44.46], [6.57, 13.5, 44.03], [4.78, 13.49, 42.42], [6.57, 11.47, 41.83], [4.79, 13.49, 39.67], [6.58, 15.52, 39.1], [4.79, 15.52, 37.49], [6.58, 13.49, 36.92], [4.78, 15.48, 34.75], [6.61, 13.5, 34.15], [4.79, 13.49, 32.62], [6.58, 11.47, 32.06], [4.78, 11.47, 44.46], [6.57, 9.45, 44.03], [4.78, 9.45, 42.42], [6.57, 7.42, 41.83], [4.79, 9.45, 39.67], [6.58, 11.47, 39.1], [4.79, 11.47, 37.49], [6.58, 9.45, 36.92], [4.8, 11.51, 34.75], [6.59, 9.46, 34.19], [4.78, 9.42, 32.54], [6.67, 7.51, 32.09], [4.78, 7.43, 44.46], [6.57, 5.4, 44.03], [4.78, 5.4, 42.42], [6.57, 3.38, 41.83], [4.79, 5.4, 39.67], [6.58, 7.42, 39.1], [4.79, 7.42, 37.49], [6.57, 5.4, 36.92], [4.79, 7.42, 34.72], [6.58, 5.41, 34.17], [4.88, 5.46, 32.46], [6.57, 3.32, 31.95], [1.2, 3.38, 44.46], [2.99, 1.35, 44.03], [1.2, 1.35, 42.42], [3.0, 19.57, 41.83], [1.21, 1.35, 39.67], [3.0, 3.37, 39.1], [1.21, 3.37, 37.49], [2.99, 1.35, 36.92], [1.21, 3.38, 34.71], [2.98, 1.34, 34.17], [1.22, 1.35, 32.54], [2.91, 19.48, 32.09], [1.21, 19.57, 44.46], [3.0, 17.54, 44.03], [1.21, 17.54, 42.42], [3.0, 15.52, 41.83], [1.21, 17.54, 39.67], [3.0, 19.56, 39.1], [1.21, 19.56, 37.49], [3.0, 17.54, 36.92], [1.16, 19.56, 34.72], [2.99, 17.53, 34.19], [1.14, 17.47, 32.62], [3.0, 15.52, 32.07], [1.21, 15.52, 44.46], [3.0, 13.5, 44.03], [1.2, 13.49, 42.42], [2.99, 11.47, 41.83], [1.21, 13.49, 39.67], [3.0, 15.52, 39.1], [1.21, 15.52, 37.49], [3.0, 13.49, 36.92], [1.19, 15.51, 34.74], [2.97, 13.49, 34.15], [1.21, 13.49, 32.36], [3.07, 11.49, 31.98], [1.2, 11.47, 44.46], [2.99, 9.45, 44.03], [1.2, 9.45, 42.42], [2.99, 7.42, 41.83], [1.21, 9.45, 39.67], [3.0, 11.47, 39.1], [1.21, 11.47, 37.49], [3.0, 9.45, 36.92], [1.23, 11.48, 34.74], [3.04, 9.46, 34.19], [1.28, 9.52, 32.62], [2.99, 7.41, 31.86], [1.2, 7.43, 44.46], [2.99, 5.4, 44.03], [1.2, 5.4, 42.42], [2.99, 3.38, 41.83], [1.21, 5.4, 39.67], [3.0, 7.42, 39.1], [1.21, 7.42, 37.49], [3.0, 5.4, 36.92], [1.26, 7.42, 34.72], [3.03, 5.4, 34.09], [1.19, 5.4, 32.54], [3.0, 3.43, 31.95]], "largest_force_eV_per_A": 0.012}, "notes_on_the_results": {"warnings": ["r²SCAN all but closes Sc₂Te₃'s gap, so its edges are less sure.", "The Fermi level has reached r²SCAN's own conduction band, whose carriers hold it back, so the barriers are less sure. The edges are read just behind the relaxed atoms."]}, "run_times": ["structure search with the learned potential PET-MAD and D3 (240 atoms): 342 s on 16 vCPUs (AMD EPYC).", "r²SCAN+rVV10 potentials and edges of a bulk crystal in our DFT code (20 atoms): 26 s on 16 vCPUs (Intel Xeon).", "HSE06 band edges of a bulk crystal in our DFT code (20 atoms): 36 s on 60 vCPUs (AMD EPYC).", "r²SCAN+rVV10 relaxation of a slab in our DFT code, 3 runs (120 to 240 atoms): 113 to 1,270 s each on 16 vCPUs (AMD EPYC, Intel Xeon).", "r²SCAN+rVV10 single point of a slab in our DFT code (240 atoms): 446 s on 60 vCPUs (Intel Xeon).", "r²SCAN+rVV10 single point of a slab in our DFT code, 2 runs (120 atoms): 38 to 262 s each on 16 vCPUs (AMD EPYC)."]}